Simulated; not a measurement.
{"formula": "Ba4CuInS6", "space_group": "P2_1/c", "property": "effective masses", "method": {"name": "r²SCAN+rVV10 without spin–orbit coupling or phonons, as the bare bands' conductivity masses, averaged over each edge's carriers at 300 K", "program": "The DFT code and BoltzTraP2 26.3.1", "known_error": "We have no test on bands as narrow as its holes', whose masses depend strongly on the functional, and whose real carriers often hop as small polarons, while in our tests the electrons' masses of 12 semiconductors were 8% off HSE06's."}, "notes": ["A carrier's mass is the harmonic mean over directions.", "The distance to the next band is the least at one k-point, among the states within 0.1 eV of the edge.", "The remaining notes are on the crystal's structure and ground state.", "r²SCAN+rVV10 puts Cu's and Ag's filled d levels too high, so such a compound's gap is typically 0.6 to 1.1 eV too narrow, and can close."], "values": {"electron_mass_mₑ": 0.6, "electron_masses_by_direction_mₑ": {"at 2° from a": 0.37, "along b": 0.65, "at 2° from the normal to the ab plane": 1.2}, "electron_density_of_states_mass_mₑ": 0.65, "effective_density_of_conduction_states_at_300_K_per_cm3": 1.3e+19, "conduction_bottom_at": "Γ", "distance_to_the_next_conduction_band_eV": 0.0, "hole_mass_mₑ": 4.4, "hole_masses_by_direction_mₑ": {"at 21° from [101]": 2.5, "along b": 3.9, "at 17° from [10−1]": 35}, "hole_density_of_states_mass_mₑ": 5.0, "effective_density_of_valence_states_at_300_K_per_cm3": 2.8e+20, "valence_top_at": "Γ", "distance_to_the_next_valence_band_eV": 0.0}, "structure": {"cell": {"a": 8.782, "b": 8.787, "c": 17.661, "beta": 105.22}, "sites": [["Ba", "4e", 0.0921, 0.2486, 0.4562], ["Ba", "4e", 0.2146, 0.0835, 0.711], ["Ba", "4e", 0.2597, 0.5663, 0.7834], ["Ba", "4e", 0.3914, 0.74, 0.0402], ["Cu", "4e", 0.1102, 0.6593, 0.3596], ["In", "4e", 0.4481, 0.1228, 0.1324], ["S", "4e", 0.005, 0.1864, 0.2725], ["S", "4e", 0.0921, 0.6246, 0.9287], ["S", "4e", 0.1889, -0.0012, 0.0986], ["S", "4e", 0.3227, 0.4975, 0.3999], ["S", "4e", 0.4099, 0.1236, 0.5708], ["S", "4e", 0.4812, 0.6872, 0.2263]], "relaxed_in": "r²SCAN+rVV10", "starting_structure": "a guess, made by putting other elements into another crystal's structure, and relaxing or resizing it with learned potentials"}, "ground_state": {"method": "r²SCAN+rVV10", "program": "dft", "energy_above_hull_meV_per_atom": 0, "magnetic_order": "none"}, "run_times": {"this_property": ["r²SCAN+rVV10 single point with band energies, 6 runs (48 atoms, 12 k-points): from 18 s (bands at 18 k-points) to 3.7 min (bands at 320 k-points) on 16 vCPUs, summing to 11 min.", "BoltzTraP2, band interpolation and Boltzmann transport (48 atoms, 12 bands, 381 irreducible k-points): 12 s on 4 vCPUs (AMD EPYC).", "Together these used 3.0 vCPU-hours."]}}